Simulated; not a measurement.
{"property": "nucleation of a metal on a surface: a small cluster, flat against heaped", "metal": "Ta", "atoms": 6, "substrate": "monolayer WSe₂", "series": ["Ta clusters on monolayer WSe₂, by the number of atoms", "Clusters of 6 atoms on monolayer WSe₂, by the metal", "Clusters of 6 Ta atoms, by the substrate"], "slab": "It's one free-standing layer. Its cell has 48 atoms.", "method": "Plane-wave PAW DFT, with a dipole correction, a 2×2 k-mesh and 0.03 eV of Gaussian smearing, from which the energies are extrapolated to none. r²SCAN+rVV10 (cutoff 450 eV) chose the structures. PBEsol (420 eV) and rev-vdW-DF2 (420 eV) relaxed those again wherever they give a value, with no wider search. Each of these has its own lattice constant. HSE06+D3(BJ) (420 eV) gives single points on r²SCAN+rVV10's structures. In the DFT code each final energy had a search for lower electronic states with collinear spins, which doesn't try every magnetic order. There is no spin–orbit, zero-point or thermal term, and no vibrations were calculated. The free atom is in each method's lowest state, which needn't be the real atom's.", "search": "The learned potentials PET-MAD-S v1.6.0 and PET-OMat-S v1.0.0 (with D3) and a third one relaxed 490 random, grown and altered starts, and any that split or came within 4.3 Å of its periodic image was dropped. r²SCAN+rVV10 at 450 eV on a 1×1 k-mesh shifted off Γ began to relax 21 of their low structures, and went on with 6, of which 3 had the full settings. A potential also chose some of the relaxations' steps, but every structure here ends on DFT's own forces (at most 0.06 eV/Å, or 0.08 in the other relaxed methods).", "definitions": "A cluster is heaped if an atom sits on top of others, or stands over 1.2 Å above one and clearly further from the slab, so an upright one counts. Any other is called flat, and can be tilted, puckered or even three-dimensional. Either may be a saddle. One under which a bond of the slab has parted counts apart, as reacted. Reactions, alloying and defects weren't searched for. But for their difference, the energies are of the lower of flat and heaped, and a positive binding is a gain.", "known_errors": "This method missed our own marks against measurements. In r²SCAN+rVV10, dimers' binding on metals had a median error of 47% (0.09 eV; always guessing the measured median gives 34%), too strong in 6 of 14, with the right sign in 10 of 11 changes over 0.1 eV. Lone atoms' binding, nearly all on metals, had a median error of 26% (0.53 eV; always guessing the measured median gives 15%), too strong in 21 of 26, with the right sign in 48 of 62 changes over 0.1 eV. Whether the flat cluster of six is the lower gave the observed wetting in 50 of 59 pairs, and wrongly said 'wets' in 9 and 'does not wet' in 0, while guessing that metals alone are wetted gets 50. No nitride, silica or passivated face was among these. A search of twice the effort from another seed, on 25 random pairs of this sort, ended over 0.1 eV lower for 8 of 129 structures and as much higher for 1 (by at most 1.2 eV, or 11% of that one's binding against free atoms). It found 6 forms that the first hadn't, and missed 3. With a denser mesh (and a metal one layer thicker) or a wider sheet, the binding per atom of 12 clusters of four against free atoms moved by at most 0.09 eV (2%). Heaped less flat moved by at most 0.11 eV (10% of its mean size), but for one case whose new search missed the lowest heap, by 2.0 eV.", "doubts": ["Some of these results are doubtful; see the notes after them."], "energies_eV": {"heaped less flat, for the whole cluster (positive if flat is lower)": {"r²SCAN+rVV10": -3.93, "PBEsol": -4.14, "rev-vdW-DF2": -3.69, "HSE06+D3(BJ)": -3.82}, "binding per atom, against lone adatoms": {"r²SCAN+rVV10": 3.39, "HSE06+D3(BJ)": 3.33}, "binding of the last atom, against a lone adatom": {"r²SCAN+rVV10": 4.97}, "energy per atom over the bulk metal": {"r²SCAN+rVV10": 2.94, "PBEsol": 2.8, "rev-vdW-DF2": 2.73}, "binding per atom, against free atoms": {"r²SCAN+rVV10": 5.37, "PBEsol": 6.13, "rev-vdW-DF2": 5.53, "HSE06+D3(BJ)": 5.31}, "binding against two clusters, of 4 and 2 atoms": {"r²SCAN+rVV10": 6.78, "PBEsol": 6.83, "rev-vdW-DF2": 6.36, "HSE06+D3(BJ)": 6.59}, "binding against two clusters, of 3 and 3 atoms": {"r²SCAN+rVV10": 6.8, "PBEsol": 6.53, "rev-vdW-DF2": 6.66}}, "agreement_on_the_sign": {"heaped less flat, for the whole cluster (positive if flat is lower)": "all 4 methods agree", "binding per atom, against lone adatoms": "all 4 methods agree"}, "structures_in_r²SCAN+rVV10": {"surface_cell_ang": [[13.2, 0.0], [6.6, 11.43]], "flat": {"shape": "planar", "raised_atoms": 0, "distances_between_neighbours_ang": [2.38, 2.39, 2.55, 2.56, 2.57, 2.63, 2.66, 2.71, 2.73], "each_atom's_nearest_in_the_slab_ang": ["Se 2.62", "Se 2.66", "Se 2.57", "Se 2.70", "Se 2.63", "Se 2.70"], "heights_over_the_clean_slab's_highest_atom_but_H_ang": [2.54, 2.6, 2.5, 2.59, 2.55, 2.62], "largest_move_of_a_slab_atom_but_H_ang": 0.1, "bader_charge_e": 1.36, "atoms'_Hirshfeld_moments_muB": [0.1, 0.6, 0.1, 0.4, 0.0, 1.0], "moment_of_the_cell_muB": 2.0, "highest_filled_and_lowest_empty_level_on_the_mesh_from_the_vacuum_eV": [-3.95, -3.67], "binding_within_the_cluster_lifted_off_and_frozen_eV": 23.16, "binding_of_that_frozen_cluster_to_the_slab_eV": 5.13, "distance_to_its_periodic_image_ang": 7.9, "atoms_from_its_middle_ang": ["Ta -2.43 -0.38 -0.03", "Ta -1.41 -2.54 0.03", "Ta 0.28 -0.53 -0.07", "Ta -0.94 1.72 0.02", "Ta 1.60 1.86 -0.01", "Ta 2.91 -0.14 0.05"], "nearest_slab_atoms_ang": ["Se 0.27 -0.45 -2.64", "Se -3.00 -0.41 -2.58", "Se 1.90 2.41 -2.57", "Se -1.39 -3.21 -2.54", "Se 3.52 -0.40 -2.57", "Se -1.36 2.40 -2.57"]}, "heaped": {"shape": "three-dimensional", "raised_atoms": 3, "distances_between_neighbours_ang": [2.61, 2.61, 2.61, 2.61, 2.61, 2.61, 2.62, 2.62, 2.62, 2.95, 2.95, 2.95], "each_atom's_nearest_in_the_slab_ang": ["Se 3.83", "Se 2.56, Se 2.56, Se 2.75", "Se 2.56, Se 2.56, Se 2.75", "Se 3.84", "Se 2.56, Se 2.56, Se 2.75", "Se 3.84"], "heights_over_the_clean_slab's_highest_atom_but_H_ang": [3.84, 1.79, 1.79, 3.84, 1.79, 3.84], "largest_move_of_a_slab_atom_but_H_ang": 0.09, "bader_charge_e": 1.77, "atoms'_Hirshfeld_moments_muB": [0.2, 0.3, 0.3, 0.2, 0.3, 0.2], "moment_of_the_cell_muB": 2.0, "highest_filled_and_lowest_empty_level_on_the_mesh_from_the_vacuum_eV": [-3.51, -3.05], "binding_within_the_cluster_lifted_off_and_frozen_eV": 26.88, "binding_of_that_frozen_cluster_to_the_slab_eV": 5.34, "distance_to_its_periodic_image_ang": 10.3, "atoms_from_its_middle_ang": ["Ta -1.31 -0.76 1.02", "Ta -1.47 0.85 -1.02", "Ta 1.47 0.85 -1.02", "Ta 1.31 -0.76 1.02", "Ta 0.00 -1.70 -1.02", "Ta 0.00 1.51 1.02"], "nearest_slab_atoms_ang": ["Se -1.73 -1.00 -2.78", "Se 1.73 -1.00 -2.78", "Se 0.00 2.00 -2.78", "Se 0.00 -3.82 -2.77", "Se -3.31 1.91 -2.77", "Se 3.31 1.91 -2.77"]}}, "states_in_HSE06+D3(BJ)": {"flat": {"moment_of_the_cell_muB": 2.0, "highest_filled_and_lowest_empty_level_on_the_mesh_from_the_vacuum_eV": [-3.9, -3.45]}, "heaped": {"moment_of_the_cell_muB": 2.0, "highest_filled_and_lowest_empty_level_on_the_mesh_from_the_vacuum_eV": [-3.55, -2.84]}, "clean slab": {"band_edges_from_the_vacuum_on_a_3x3_mesh_through_Gamma_eV": [-5.48, -3.44]}, "D3's_part_of_heaped_less_flat_which_can_jump_with_coordination_eV": 0.25}, "lone_adatom": {"binding_against_the_free_atom_eV": {"r²SCAN+rVV10": 1.98, "HSE06+D3(BJ)": 1.98}, "in_r²SCAN+rVV10": {"each_atom's_nearest_in_the_slab_ang": ["Se 2.52, Se 2.53, Se 2.53"], "heights_over_the_clean_slab's_highest_atom_but_H_ang": [1.6], "largest_move_of_a_slab_atom_but_H_ang": 0.12, "bader_charge_e": 0.72, "atoms'_Hirshfeld_moments_muB": [3.0], "moment_of_the_cell_muB": 5.0, "highest_filled_and_lowest_empty_level_on_the_mesh_from_the_vacuum_eV": [-4.27, -3.64]}}, "free_atom's_unpaired_electrons": {"r²SCAN+rVV10": 3.0, "PBEsol": 3.0, "rev-vdW-DF2": 3.0, "HSE06+D3(BJ)": 3.0}, "bulk_metal_cohesive_energy_eV": {"r²SCAN+rVV10": 8.31, "PBEsol": 8.93, "rev-vdW-DF2": 8.26}, "clean_slab_in_r²SCAN+rVV10": {"band_edges_from_the_vacuum_on_a_3x3_mesh_through_Gamma_eV": [-5.35, -3.64]}, "other_runs": "Those of the lone adatom, the clean slab and the other references are in this pair's record of two atoms, and each smaller cluster's in its own.", "notes_on_the_results": {"doubts": ["With 1, 2 and 5 Ta a reacted structure lies lower in r²SCAN+rVV10, so the intact ones that the energies use are only metastable.", "The program questioned the state or energy of the heaped cluster of 5 in r²SCAN+rVV10 (unconfirmed_state)."]}, "run_times": ["relaxations with a learned potential, and not DFT, 5 runs (54 atoms): 1 to 20 s each on one shared H100.", "search for a cluster's structures on the learned potential PET-MAD-S v1.6.0 (54 atoms): 322 s on 8 vCPUs (AMD EPYC).", "search for a cluster's structures on the learned potential PET-OMat-S v1.0.0 (54 atoms): 241 s on 8 vCPUs (AMD EPYC).", "r²SCAN+rVV10 points of a first look at a cluster, in the DFT code, 12 runs (54 atoms): 185 to 840 s each on 8 vCPUs (AMD EPYC, Intel Xeon).", "r²SCAN+rVV10 points of a first look at a cluster (first steps chosen on PET-MAD-S v1.6.0, corrected to them), in the DFT code, 4 runs (54 atoms): 239 to 406 s each on 8 vCPUs (AMD EPYC).", "r²SCAN+rVV10 points of a first look at a cluster (first steps chosen on PET-OMat-S v1.0.0, corrected to them), in the DFT code, 5 runs (54 atoms): 246 to 513 s each on 8 vCPUs (AMD EPYC, Intel Xeon).", "r²SCAN+rVV10 points that relax a cluster, in the DFT code, 3 runs (54 atoms): 357 to 1,250 s each on 8 vCPUs (Intel Xeon).", "r²SCAN+rVV10 points that relax a cluster (first steps chosen on PET-OMat-S v1.0.0, corrected to them), in the DFT code, 3 runs (54 atoms): 132 to 849 s each on 8 vCPUs (AMD EPYC, Intel Xeon).", "r²SCAN+rVV10 points that relax a cluster, with the search for lower states, in the DFT code (54 atoms): 1,140 s on 16 vCPUs (Intel Xeon).", "r²SCAN+rVV10 points that relax a cluster, with the search for lower states (first steps chosen on PET-OMat-S v1.0.0, corrected to them), in the DFT code, 2 runs (54 atoms): 1,208 to 1,295 s each on 16 vCPUs (AMD EPYC, Intel Xeon).", "PBEsol points that relax a cluster, with the search for lower states, in the DFT code (54 atoms): 564 s on 16 vCPUs (Intel Xeon).", "rev-vdW-DF2 points that relax a cluster, with the search for lower states, in the DFT code (54 atoms): 1,885 s on 16 vCPUs (Intel Xeon).", "HSE06+D3(BJ) single point of a cluster on its slab, with the search for lower states, in the DFT code, 2 runs (54 atoms): 3,367 to 8,253 s each on 32 vCPUs (Intel Xeon).", "r²SCAN+rVV10 single points of a cluster lifted off its slab, with the search for lower states, in the DFT code, 2 runs (6 atoms): 389 to 434 s each on 8 vCPUs (AMD EPYC 9755).", "PBEsol points that relax a cluster, with the search for lower states (first steps chosen on PET-OMat-S v1.0.0, corrected to them), in the DFT code (54 atoms): 548 s on 16 vCPUs (AMD EPYC 9755).", "rev-vdW-DF2 points that relax a cluster, with the search for lower states (first steps chosen on PET-OMat-S v1.0.0, corrected to them), in the DFT code (54 atoms): 2,048 s on 16 vCPUs (Intel Xeon)."]}